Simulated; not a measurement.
{"reaction": "TaF5 + SiHCl → Ta(SiHClF)F4", "what": "Insertion in the gas: SiHCl inserts into the Ta–F bond.", "about": "One reaction of two uncharged molecules in the gas. The first is a precursor for atomic layer or chemical vapour deposition, a fragment of one or the product of its earlier exchanges, and the other a co-reactant, etchant, by-product or radical that it may meet. Such reactions run where doses overlap, and are only analogues of those on a surface. The reaction was listed by rule, so the same pair may react faster in another way, and its molecules may never have been made. Each is taken as a monomer, though some, such as BH3 and many of Al's, dimerise. Formulas show which atoms are joined, and no multiple bonds.", "method": {"program": "PySCF 2.15.1, in Gaussian basis sets with density fitting. Elements beyond Kr have scalar-relativistic core potentials, and lighter ones no relativity.", "search": "The learned potential OrbMol-v2 searched each molecule's shapes, conformers and spins. It sought the path from random guesses with the bonds half made, and by drawing the free molecules together, and followed each saddle down on both sides. Isomers of one complex are taken to interconvert freely.", "structures": "The lowest few forms of each molecule and the lowest path's saddles were relaxed in ωB97X-D3(BJ), in def2-TZVP with def2-SVP on C and H. So were that path's intermediates, and the reactants' complex and the deepest one where the potential binds them by over 34 kJ/mol, in one whole spin. That functional also gave the harmonic vibrations (by finite differences), the dipoles, the Mayer bond orders and the Hirshfeld charges, whose free atoms are spherical, spin-restricted Hartree–Fock ones.", "energies": "Single points on those structures in def2-TZVPD, with no counterpoise correction. ωB97M-V is the main method, and each molecule has the spin that is lowest in it. Open shells are unrestricted, and so is a singlet saddle, pair's complex or molecule with a partly filled d shell, where ωB97X-D3(BJ) finds that lower. Those states were tested for stability only in that functional, from which the others start. The d⁰ molecules of Cr, Ru and Os were tested too, unless a doubt says otherwise, but are taken as open shells only where all four functionals prefer that by 8 kJ/mol or more, since exact exchange favours it. Other singlet molecules are restricted and untested. r²SCAN has no exact exchange, and usually puts barriers too low. Spin–orbit coupling is left out, but for the levels of free O, OH and halogen atoms, which are from separate first-order PBE0 runs in our DFT code.", "CCSD(T)": "On restricted Hartree–Fock orbitals with a frozen core, in def2-TZVPP, plus MP2's change on going to def2-QZVPP. It isn't extrapolated to a complete basis. Transition metals' outer s and p shells, and the d shells of Ga to Br and In to I, are correlated in these valence bases with no counterpoise correction, which overbinds their saddles and complexes (by up to 26 kJ/mol, or 39%, in a few tests in MP2).", "thermal_terms": "Ideal gases at 1 bar, of rigid rotors with unscaled harmonic vibrations, each in one conformer. The entropy of modes under about 100 cm⁻¹ is damped by Grimme's formula. All the methods share these terms.", "rates": "Transition-state theory from the free reactants over each saddle, with Eckart's tunnelling. That is in series with their meeting, as hard spheres 5 Å across, and with the products' parting, by detailed balance with such a meeting (or for a single product, with its falling apart at kT/h). They're forward rates, in the limit of high pressure, with any complex in a steady state. An error of 10 kJ/mol changes one eightfold at 300 °C. The shared entropies' error can be tenfold too, and isn't in the spread."}, "known_errors": ["Against measurements on small molecules, ωB97M-V missed three of our five marks. Its reaction enthalpies are off by 7 kJ/mol on average (8%) in 27 cases with no transition metal, which passed, and by 20 (24%) in 14 with one, which missed. Its 16 rates of abstraction are off threefold on average, which passed. Its 12 other rates are off twentyfold, and their changes between like cases by 106%, which missed. The worst are its only two of transition metals: Ti(NMe2)4 with NH3 is ten million times too slow, for no known reason, and Fe(CO)4 with H2, which changes spin, 20,000 times too fast. Its 20 activation energies are off by 7 kJ/mol (42%), which missed. In that order CCSD(T), which lacks that Ti case, is off by 6%, 16%, elevenfold, eightfold and 21%. Four more cases have no calculated rate. Nearly all the rates are of silanes and germanes, and none is of Mo, W, Ru, Rh or Ir, nor of an exchange between centres, a silylation, an addition to an oxo or a transfer of O.", "In 47 random cases with a rate, most of them small, a separate search from other random starts gave one over ten times higher in 1 (2%), by 300,000 times, and over ten times lower in 2.", "DFT refines only the potential's lowest saddle for a stage, unless that fails. "], "molecules": {"TaF5": {"spin": "singlet", "reacting_bonds": ["Ta–F 1.85 Å, order 1.07"], "charges_e": ["Ta +1.04"], "dipole_D": 0.01, "symmetry_number": 6}, "SiHCl": {"spin": "singlet", "dipole_D": 1.05, "symmetry_number": 1}, "Ta(SiHClF)F4": {"spin": "singlet", "reacting_bonds": ["Ta–Si 2.61 Å, order 0.92", "Si–F 1.60 Å, order 1.13"], "charges_e": ["Ta +0.84", "Si +0.30"], "dipole_D": 1.28, "symmetry_number": 1}}, "the_parted_bond_in_the_product": "Ta–F 3.58 Å, order 0.02", "reaction_enthalpy_at_298_K_kJ_mol": {"ωB97M-V": -135.1, "PW6B95-D3(BJ)": -146.0, "PBE0-D3(BJ)": -154.7, "r²SCAN-D4": -155.2, "CCSD(T)": -138.8, "range": "20.1 kJ/mol, 14% of their mean size", "signs": "agree"}, "of_which_zero_point_kJ_mol": 10.8, "reaction_entropy_at_298_K_J_mol_K": -148.3, "ωB97M-V_reaction_free_energy_at_1_bar_kJ_mol": {"100 °C": -79.0, "200 °C": -63.1, "300 °C": -47.3, "400 °C": -31.5}, "paths": [{"whole_spin": "singlet", "tries": 64, "path": "The lowest found. A lower one may exist.", "stages": [{"no_barrier": "On the potential the free reactants can fall together into the product with no barrier. ωB97X-D3(BJ) single points at 21 places on that approach, from +0 to -188 kJ/mol over those molecules in their lowest spins, show none over 4 kJ/mol, though one between two of them wouldn't show, and that functional and basis tend to bind more than ωB97M-V does."}], "lowest_complexes_found": [{"what": "the reactants' complex", "enthalpy_over_the_free_reactants_at_298_K_kJ_mol": {"ωB97M-V": -86.0, "PW6B95-D3(BJ)": -85.0, "PBE0-D3(BJ)": -79.3, "r²SCAN-D4": -84.2, "range": "6.7 kJ/mol, 8% of their mean size", "signs": "agree"}, "entropy_at_298_K_J_mol_K": -159.3, "parting": ["Ta–F 2.09 Å, order 0.45"], "forming": ["Ta–Si 3.30 Å, order 0.02", "Si–F 1.84 Å, order 0.56"], "other_bonds_between_the_two": ["Ta–Cl 2.50 Å, order 0.60"], "charge_on_the_first_reactants_atoms_e": -0.04}]}], "rates": {"no_saddle": "The methods enter only by the reaction's free energy, so their agreement says nothing of the rate's error.", "°C": [100, 200, 300, 400], "log10_rate_constant_cm3_per_molecule_and_s": {"hard spheres": [-9.5, -9.5, -9.4, -9.4]}, "ωB97M-V_log10_chance_per_collision": [0.0, 0.0, 0.0, 0.0], "ωB97M-V_limited_at_300_°C_by": "the reactants' meeting, so this is only a ceiling, and the need to line up can make the real rate far lower"}, "doubts": ["A single product has to lose its energy in collisions, so at a reactor's low pressure the rate can be far lower, or the product may fall apart in another way."], "run_times": ["search over shapes, conformers and spins, with the learned potential OrbMol-v2, 3 runs (3 to 9 atoms): 14 to 25 s each on 4 vCPUs (AMD EPYC).", "ωB97X-D3(BJ) relaxations and vibrations, and single points in four functionals, in PySCF, 2 runs (6 to 9 atoms): 149 to 617 s each on 8 vCPUs (AMD EPYC).", "ωB97X-D3(BJ) relaxations and vibrations, and single points in four functionals, in PySCF (3 atoms): 33 s on 4 vCPUs (AMD EPYC).", "search for a reaction's path, with the learned potential OrbMol-v2 (9 atoms): 144 s on 16 vCPUs (AMD EPYC).", "ωB97X-D3(BJ) single points along a path, in PySCF (9 atoms): 448 s on 8 vCPUs (Intel Xeon).", "ωB97X-D3(BJ) relaxation of a complex, its vibrations, and single points in four functionals, in PySCF (9 atoms): 734 s on 8 vCPUs (AMD EPYC).", "CCSD(T) in a triple-zeta basis, and MP2 in that and a quadruple-zeta one, in PySCF (6 atoms): 641 s on 8 vCPUs (AMD EPYC).", "CCSD(T) in a triple-zeta basis, and MP2 in that and a quadruple-zeta one, in PySCF (3 atoms): 40 s on 4 vCPUs (AMD EPYC).", "CCSD(T) in a triple-zeta basis, and MP2 in that and a quadruple-zeta one, in PySCF (9 atoms): 2,413 s on 16 vCPUs (AMD EPYC)."]}